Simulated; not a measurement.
{"formula": "Sc8Te", "space_group": "P-62m", "property": "Bader charges", "method": {"name": "r²SCAN, with Bader's analysis of the density", "program": "our DFT code", "known_error": "In our tests on over 100 crystals, our DFT code's and VASP's mean charges of an element differed by 0.01 e in the median, and by about 0.3 e at most, in perchlorates, where our DFT code's match a calculation with all the electrons."}, "notes": ["Sites are numbered by element in the order of the structure's list, and are given only where an element's atoms differ by 0.05 e or more.", "A Bader charge is not an oxidation state: in a salt it's usually smaller, and in an alloy it also counts how the atoms share the space.", "Our own script averages the atoms' charges, and gives any maximum of the density on a bond between two like atoms of a non-metal or metalloid to those atoms.", "Electrons between the atoms, as in an electride, count as an atom's unless the density has a maximum there.", "The values leave out spin–orbit coupling."], "structure": {"cell": {"a": 8.477, "c": 3.535}, "sites": [["Sc", "2c", "1/3", "2/3", 0], ["Sc", "3f", 0.2801, 0, 0], ["Sc", "3g", 0.6141, 0, 0.5], ["Te", "1b", 0, 0, 0.5]], "relaxed_in": "r²SCAN", "starting_structure": "a guess, made by putting other elements into another crystal's structure, and relaxing or resizing it with learned potentials"}, "values": {"mean_charges_e": {"Sc": 0.22, "Te": -1.75}, "charges_of_unlike_sites_e": {"Sc1": -0.27, "Sc2": -0.08, "Sc3": 0.84}, "mean_basin_volumes_Å3": {"Sc": 23.0, "Te": 36.0}}, "ground_state": {"method": "r²SCAN", "program": "our DFT code", "energy_above_hull_meV_per_atom": 12, "magnetic_order": "none"}, "run_times": {"this_property": ["Our DFT code, r²SCAN single point with Bader charges (9 atoms, 504 k-points): 73 s on 4 vCPUs (AMD EPYC)."]}}